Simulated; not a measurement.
{"series": "The size of Ir on a site of Ga in crystals with a gap, at the charge +1", "what_changes": "the host", "about": "These values are gathered from the members' own records, and the series may have further members that aren't given here. A pair of members is compared in the methods that have both. The methods disagree on it if two put it in opposite orders, each by more than any stated margin, and it's otherwise too close to tell if one is within that margin. Signs are counted likewise. A percentage is null where the mean size is within the margin. Agreement between methods doesn't show that they're right.", "quantities": [{"quantity": "the relaxation volume with the Fermi level tied to the conduction band's edge, in Å³", "methods_and_checks": ["Plane-wave PAW DFT, from supercells' stresses, with each method on its own lattice. Against measurements, and as a share of their mean size, HSE06 missed the volumes of 12 dopants in Si, Ge, GaAs and diamond by 20% on average, the pressure shifts of 16 levels in Si, Ge, GaAs and InP by 19%, and the traceless dipoles of 6 defects in Si and diamond by 26%, with every clear sign right. Most of those levels' shifts are largely the band's own. No other host was checked, and so no oxide or nitride."], "members": [{"member": "In0.5Ga0.5As ordered in (001) planes", "HSE06": 14.0, "DD-r²SCAN": 13.9, "r²SCAN": 13.6}, {"member": "crystalline InGaZnO4 with Ga and Zn ordered", "HSE06": 10.5, "DD-r²SCAN": 10.5, "r²SCAN": 10.4}, {"member": "wurtzite GaN", "HSE06": 10.0, "DD-r²SCAN": 10.1, "r²SCAN": 10.1}, {"member": "zinc-blende GaAs", "HSE06": 16.7, "DD-r²SCAN": 16.7, "r²SCAN": 16.4}, {"member": "zinc-blende GaP", "HSE06": -6.1, "DD-r²SCAN": -5.5, "r²SCAN": -5.6}, {"member": "β-Ga2O3", "HSE06": 10.0, "DD-r²SCAN": 10.0, "r²SCAN": 10.1}], "agreement": {"margin": 0.7, "all methods": {"on_each_member's_sign": {"agree": 6, "disagree": 0}, "on_each_pair's_order": {"agree": 12, "disagree": 0, "too_close_to_tell": 3}}, "DD-r²SCAN against HSE06": {"on_each_member's_sign": {"agree": 6, "disagree": 0}, "on_each_pair's_order": {"agree": 12, "disagree": 0, "too_close_to_tell": 3}, "mean_difference": 0.1, "mean_absolute_difference_as_percent_of_the_mean_size": 1.2, "mean_absolute_difference_in_changes_between_members_as_percent_of_their_mean_size": 3.0}, "r²SCAN against HSE06": {"on_each_member's_sign": {"agree": 6, "disagree": 0}, "on_each_pair's_order": {"agree": 12, "disagree": 0, "too_close_to_tell": 3}, "mean_difference": -0.0167, "mean_absolute_difference_as_percent_of_the_mean_size": 2.2, "mean_absolute_difference_in_changes_between_members_as_percent_of_their_mean_size": 4.7}}}]}